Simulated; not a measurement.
{"formula": "LiCmO2", "space_group": "P2_1/c", "property": "Bader charges", "method": {"name": "r²SCAN, with Bader's analysis of the density", "program": "our DFT code", "known_error": "In our tests on over 100 crystals, our DFT code's and VASP's mean charges of an element differed by 0.01 e in the median, and by about 0.3 e at most, in perchlorates, where our DFT code's match a calculation with all the electrons."}, "notes": ["A Bader charge is not an oxidation state: in a salt it's usually smaller, and in an alloy it also counts how the atoms share the space.", "Our own script averages the atoms' charges, and gives any maximum of the density on a bond between two like atoms of a non-metal or metalloid to those atoms.", "The values leave out spin–orbit coupling.", "The remaining notes are on the crystal's structure and ground state.", "Nearly all the compounds of Cm from which the hull is built are copies of like elements' compounds, so a missing competing phase is likelier than usual.", "The gap in r²SCAN is typically 20 to 30% too narrow, by our tests.", "With spin–orbit coupling a gap in r²SCAN is usually too narrow, so it needn't be nearer the real one than the gap without.", "r²SCAN can choose the wrong magnetic order, or give one to a crystal that really has none."], "structure": {"cell": {"a": 5.73, "b": 6.04, "c": 5.718, "beta": 102.6}, "sites": [["Li", "4e", 0.1638, 0.1399, 0.1802], ["Cm", "4e", 0.2991, 0.5722, 0.1969], ["O", "4e", 0.0725, 0.6332, 0.7958], ["O", "4e", 0.4115, 0.2388, 0.9827]], "relaxed_in": "r²SCAN", "starting_structure": "a guess, made by putting other elements into another crystal's structure, with its cell estimated from like compounds, by learned potentials and a fit to DFT's volumes"}, "values": {"mean_charges_e": {"Li": 0.88, "Cm": 2.02, "O": -1.45}, "mean_basin_volumes_Å3": {"Li": 3.0, "Cm": 16.9, "O": 14.2}}, "ground_state": {"method": "r²SCAN", "program": "our DFT code", "energy_above_hull_meV_per_atom": 0, "magnetic_order": "antiferromagnetic"}, "run_times": {"this_property": ["Our DFT code, r²SCAN single point with Bader charges (16 atoms, 192 k-points, spin-polarised): 31 s on 16 vCPUs (Intel Xeon)."]}}